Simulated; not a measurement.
{"property": "nucleation of a metal on a surface: a small cluster, flat against heaped", "metal": "Zn", "atoms": 3, "substrate": "bare TiC(100)", "series": ["Zn clusters on bare TiC(100), by the number of atoms", "Clusters of 3 atoms on bare TiC(100), by the metal", "Clusters of 3 Zn atoms, by the substrate"], "slab": "The slab was cut from the bulk crystal, with 4 atomic layers. The lowest 2 are held at the bulk's places. Its cell has 104 atoms. ", "method": "Plane-wave PAW DFT, with a dipole correction, a 3×3 k-mesh and 0.15 eV of Gaussian smearing, from which the energies are extrapolated to none. r²SCAN+rVV10 (cutoff 450 eV) chose the structures. RPBE (420 eV) and PBEsol (420 eV) relaxed those again wherever they give a value, with no wider search. All are on r²SCAN+rVV10's lattice. In the DFT code each final energy had a search for lower electronic states with collinear spins, which doesn't try every magnetic order. There is no spin–orbit, zero-point or thermal term, and no vibrations were calculated. The free atom is in each method's lowest state, which needn't be the real atom's.", "search": "The learned potentials PET-MAD-S v1.6.0 and PET-OMat-S v1.0.0 (with D3) and a third one relaxed 370 random, grown and altered starts, and any that split or came within 4.3 Å of its periodic image was dropped. r²SCAN+rVV10 at 450 eV on a 2×2 k-mesh shifted off Γ began to relax 14 of their low structures, and went on with 3, of which 2 had the full settings. A potential also chose some of the relaxations' steps, but every structure here ends on DFT's own forces (at most 0.06 eV/Å, or 0.08 in the other relaxed methods).", "definitions": "A cluster is heaped if an atom sits on top of others, or stands over 1.2 Å above one and clearly further from the slab, so an upright one counts. Any other is called flat, and can be tilted, puckered or even three-dimensional. Either may be a saddle. One under which a bond of the slab has parted counts apart, as reacted. Reactions, alloying and defects weren't searched for. But for their difference, the energies are of the lower of flat and heaped, and a positive binding is a gain.", "known_errors": "This method missed our own marks against measurements. In r²SCAN+rVV10, dimers' binding on metals had a median error of 47% (0.09 eV; always guessing the measured median gives 34%), too strong in 6 of 14, with the right sign in 10 of 11 changes over 0.1 eV. Lone atoms' binding, nearly all on metals, had a median error of 26% (0.53 eV; always guessing the measured median gives 15%), too strong in 21 of 26, with the right sign in 48 of 62 changes over 0.1 eV. Whether the flat cluster of six is the lower gave the observed wetting in 50 of 59 pairs, and wrongly said 'wets' in 9 and 'does not wet' in 0, while guessing that metals alone are wetted gets 50. No nitride, silica or passivated face was among these. A search of twice the effort from another seed, on 25 random pairs of this sort, ended over 0.1 eV lower for 8 of 129 structures and as much higher for 1 (by at most 1.2 eV, or 11% of that one's binding against free atoms). It found 6 forms that the first hadn't, and missed 3. With a denser mesh (and a metal one layer thicker) or a wider sheet, the binding per atom of 12 clusters of four against free atoms moved by at most 0.09 eV (2%). Heaped less flat moved by at most 0.11 eV (10% of its mean size), but for one case whose new search missed the lowest heap, by 2.0 eV.", "energies_eV": {"heaped less flat, for the whole cluster (positive if flat is lower)": {"r²SCAN+rVV10": 0.33, "RPBE": 0.09, "PBEsol": 0.33}, "binding per atom, against lone adatoms": {"r²SCAN+rVV10": 0.74, "RPBE": 0.28, "PBEsol": 0.69}, "binding of the last atom, against a lone adatom": {"r²SCAN+rVV10": 1.16, "RPBE": 0.69, "PBEsol": 1.08}, "energy per atom over the bulk metal": {"r²SCAN+rVV10": 0.52, "RPBE": 0.42, "PBEsol": 0.51}, "binding per atom, against free atoms": {"r²SCAN+rVV10": 1.17, "RPBE": 0.32, "PBEsol": 1.07}}, "agreement_on_the_sign": {"heaped less flat, for the whole cluster (positive if flat is lower)": "all 3 methods agree", "binding per atom, against lone adatoms": "all 3 methods agree"}, "structures_in_r²SCAN+rVV10": {"surface_cell_ang": [[11.02, 0.0], [0.0, 11.02]], "flat": {"shape": "a line", "raised_atoms": 0, "distances_between_neighbours_ang": [2.42, 2.42], "each_atom's_nearest_in_the_slab_ang": ["C 2.12", "C 2.04", "C 2.04"], "heights_over_the_clean_slab's_highest_atom_but_H_ang": [2.14, 2.02, 2.02], "largest_move_of_a_slab_atom_but_H_ang": 0.1, "bader_charge_e": 0.66, "atoms'_Hirshfeld_moments_muB": [0.0, 0.0, 0.0], "moment_of_the_cell_muB": 0.0, "work_function_eV": 4.31, "binding_within_the_cluster_lifted_off_and_frozen_eV": -0.12, "binding_of_that_frozen_cluster_to_the_slab_eV": 3.62, "distance_to_its_periodic_image_ang": 7.5, "atoms_from_its_middle_ang": ["Zn 0.00 0.00 0.08", "Zn -1.34 -2.01 -0.04", "Zn 1.34 2.01 -0.04"], "nearest_slab_atoms_ang": ["C 1.72 2.57 -1.97", "C -1.71 -2.58 -1.97", "C 0.00 0.00 -2.04", "Ti -0.46 2.14 -2.18", "Ti -2.15 -0.40 -2.19", "Ti 0.47 -2.14 -2.18", "Ti 2.16 0.39 -2.19"]}, "heaped": {"shape": "planar", "raised_atoms": 1, "distances_between_neighbours_ang": [2.36, 2.36], "each_atom's_nearest_in_the_slab_ang": ["Ti 3.40", "C 1.97", "C 1.97"], "heights_over_the_clean_slab's_highest_atom_but_H_ang": [3.28, 2.03, 2.03], "largest_move_of_a_slab_atom_but_H_ang": 0.07, "bader_charge_e": 0.64, "atoms'_Hirshfeld_moments_muB": [0.0, 0.0, 0.0], "moment_of_the_cell_muB": 0.0, "work_function_eV": 3.89, "binding_within_the_cluster_lifted_off_and_frozen_eV": -0.12, "binding_of_that_frozen_cluster_to_the_slab_eV": 3.29, "distance_to_its_periodic_image_ang": 7.1, "atoms_from_its_middle_ang": ["Zn 0.00 -0.01 0.83", "Zn 1.96 0.40 -0.42", "Zn -1.96 -0.40 -0.42"], "nearest_slab_atoms_ang": ["C 2.13 0.43 -2.38", "C -2.13 -0.43 -2.38", "Ti 0.00 0.00 -2.57", "Ti 1.70 2.58 -2.56", "Ti -1.69 -2.58 -2.56", "Ti -2.55 1.73 -2.55", "Ti 2.56 -1.73 -2.55", "Ti -4.26 -0.86 -2.55", "Ti 4.27 0.86 -2.55"]}}, "lone_adatom": {"binding_against_the_free_atom_eV": {"r²SCAN+rVV10": 0.42, "RPBE": 0.04, "PBEsol": 0.38}, "in_r²SCAN+rVV10": {"each_atom's_nearest_in_the_slab_ang": ["Ti 2.81"], "heights_over_the_clean_slab's_highest_atom_but_H_ang": [2.73], "largest_move_of_a_slab_atom_but_H_ang": 0.02, "bader_charge_e": 0.02, "atoms'_Hirshfeld_moments_muB": [0.0], "moment_of_the_cell_muB": 0.0, "work_function_eV": 4.38}}, "free_atom's_unpaired_electrons": {"r²SCAN+rVV10": 0.0, "RPBE": 0.0, "PBEsol": 0.0}, "bulk_metal_cohesive_energy_eV": {"r²SCAN+rVV10": 1.69, "RPBE": 0.74, "PBEsol": 1.58}, "clean_slab_in_r²SCAN+rVV10": {"work_function_eV": 4.5}, "other_runs": "Those of the lone adatom, the clean slab and the other references are in this pair's record of two atoms, and each smaller cluster's in its own.", "run_times": ["relaxations with a learned potential, and not DFT, 4 runs (107 atoms): 1 to 15 s each on one shared H100.", "search for a cluster's structures on the learned potential PET-MAD-S v1.6.0 (107 atoms): 317 s on 8 vCPUs (Intel Xeon).", "search for a cluster's structures on the learned potential PET-OMat-S v1.0.0 (107 atoms): 245 s on 8 vCPUs (Intel Xeon).", "r²SCAN+rVV10 points of a first look at a cluster, in the DFT code, 7 runs (107 atoms): 10 to 17 s each on one H100.", "r²SCAN+rVV10 points of a first look at a cluster (first steps chosen on PET-MAD-S v1.6.0, corrected to them), in the DFT code, 3 runs (107 atoms): 18 to 20 s each on one H100.", "r²SCAN+rVV10 points of a first look at a cluster (first steps chosen on PET-OMat-S v1.0.0, corrected to them), in the DFT code, 4 runs (107 atoms): 16 to 17 s each on one H100.", "r²SCAN+rVV10 points that relax a cluster, with the search for lower states (first steps chosen on PET-MAD-S v1.6.0, corrected to them), in the DFT code (107 atoms): 39 s on one H100.", "r²SCAN+rVV10 points that relax a cluster, with the search for lower states (first steps chosen on PET-OMat-S v1.0.0, corrected to them), in the DFT code (107 atoms): 38 s on one H100.", "RPBE points that relax a cluster, with the search for lower states (first steps chosen on PET-MAD-S v1.6.0, corrected to them), in the DFT code (107 atoms): 32 s on one H100.", "PBEsol points that relax a cluster, with the search for lower states (first steps chosen on PET-MAD-S v1.6.0, corrected to them), in the DFT code (107 atoms): 31 s on one H100.", "r²SCAN+rVV10 single points of a cluster lifted off its slab, with the search for lower states, in the DFT code, 2 runs (3 atoms): 9 s each on one H100.", "RPBE points that relax a cluster, with the search for lower states (first steps chosen on PET-OMat-S v1.0.0, corrected to them), in the DFT code (107 atoms): 30 s on one H100.", "PBEsol points that relax a cluster, with the search for lower states (first steps chosen on PET-OMat-S v1.0.0, corrected to them), in the DFT code (107 atoms): 27 s on one H100."]}